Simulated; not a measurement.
{"formula": "AgZnIn4", "space_group": "P4/mmm", "property": "plasma frequency and Fermi velocity", "method": {"name": "r²SCAN", "program": "The DFT code and BoltzTraP2 26.3.1", "known_error": "In our tests on 28 metals, its plasma frequencies missed the measured ones by 13% in the median and were mostly too high, most of all in the magnets Fe and FeSn, at 1.7 and 2.6 times the measured."}, "notes": ["BoltzTraP2 interpolated the bands from 904 irreducible k-points. The sums over the Fermi surface are at 300 K, without spin–orbit coupling. The plasma frequency is Drude's, unscreened. All electrons are taken to have one mean free path λ, which isn't calculated. Correlations that make electrons heavier are left out."], "structure": {"cell": {"a": 4.619, "c": 6.653}, "sites": [["Ag", "1a", 0, 0, 0], ["Zn", "1d", 0.5, 0.5, 0.5], ["In", "4i", 0, 0.5, 0.2537]], "relaxed_in": "r²SCAN", "starting_structure": "a guess, made by putting other elements into another crystal's structure, and relaxing or resizing it with learned potentials"}, "values": {"plasma_frequency_eV": 7.43, "rms_fermi_velocity_1e5_m_per_s": 12.0, "resistivity_times_mean_free_path_1e-16_ohm_m2": 11.1, "lowest_plasma_frequency_eV": 7.1, "highest_plasma_frequency_eV": 7.59, "resistivity_times_mean_free_path_along_best_axis_1e-16_ohm_m2": 10.7, "resistivity_times_mean_free_path_along_worst_axis_1e-16_ohm_m2": 12.1}, "ground_state": {"method": "r²SCAN", "program": "dft", "energy_above_hull_meV_per_atom": 0, "magnetic_order": "none"}, "notes_on_the_results": {"notes": ["The plasma frequency is 7.59 eV in the ab plane and 7.10 along c, with a root mean square of 7.43. On their own k-mesh, these sums have 0.35 states per eV and atom at the Fermi level.", "The resistivity times λ is 10.7 × 10⁻¹⁶ Ω m² in the ab plane and 12.1 along c, with a harmonic mean of 11.1."]}, "run_times": {"this_property": ["r²SCAN single point with band energies, 2 runs (6 atoms, 288 k-points): 16 s (bands at 60 k-points) and 18 s (bands at 144 k-points) on 4 vCPUs (AMD EPYC).", "r²SCAN single point with band energies, 5 runs (6 atoms, 288 k-points): from 8 s (bands at 356 k-points) to 11 s (bands at 904 k-points) on 16 vCPUs (AMD EPYC), summing to 48 s.", "BoltzTraP2, band interpolation and Boltzmann transport, 4 runs (6 atoms): from 10 s (5 bands, 60 irreducible k-points) to 13 s (6 bands, 904 irreducible k-points) on 4 vCPUs (AMD EPYC), summing to 44 s.", "Together these used 18 vCPU-minutes."]}}